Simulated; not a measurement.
{"material": "F-43m CdS(110) on Pmc2₁ ScAlN₂(010) [wurtzite (10-10)]", "family": "junctions of semiconductors and insulators", "design": {"substrate": "ScAlN2", "film": "CdS F-43m", "fit": 1}, "method": "One abrupt interface between two stoichiometric slabs in vacuum, at 0 K, with the film strained to the substrate. Indices are on the axes of each space group's standard setting. Each crystal was relaxed beforehand in r²SCAN+rVV10 in VASP. The learned potential PET-MAD ranked its faces and endings, and with D3 chose the arrangement, and but for magnetic metals and some other magnets set the film's thinning and inner displacements and each slab's far face, which DFT holds as they are. r²SCAN+rVV10 in our DFT code (PAW, 480 eV, dipole correction) relaxed up to 6 Å on each side of the interface, and the same atoms of each slab alone, for up to three pairs of endings. The values are those of the pair with the highest work of separation less the cost of its two cuts, which is the potential's less what the bare slabs gain in DFT. Band edges are those of the unstrained bulk crystals in HSE06, plus any spin–orbit shift from r²SCAN in VASP, lined up by the atoms' potentials in each slab's middle, and followed to the interface along any field there.", "check_against_measurements": {"summary": "The valence offsets were compared with published measurements on 103 pairs, whatever face was measured, and the conduction offsets on 40, many of them derived from measured gaps. They were 0.91 and 0.93 eV off (root mean square). Half of the valence offsets were within 0.38 eV, but 19 missed by over 1 eV, and the worst by 3.9 eV. Sorted afterwards, those with a face that is said to be made neutral by a partly filled plane, or with a warning of a field, did no better than predicting no change, and those with a gap of over 6 eV were about 1.2 eV off. The work and the dipole are unchecked. About a fifth of the library was added after this comparison: most of its magnets, ordered alloys and semimetals, every crystal of over 24 atoms, and those with Pr, Nd or a noble gas.", "properties": {"valence offset": {"bar": "missed, with a mean error in a change of 0.92 eV, against a bar of 0.35 and 1.76 for predicting no change", "least_change_taken_as_resolved": "0.95 eV"}, "conduction offset": {"bar": "missed, with a mean error in a change of 0.70 eV, against a bar of 0.35 and 1.42 for predicting no change", "least_change_taken_as_resolved": "0.95 eV"}}}, "known_limit": "Our DFT code often warns that a k-mesh, which is shifted off Γ, lacks the crystal's symmetry. For 107 bulk crystals with that warning, the HSE06 gaps were within 0.1 eV of VASP's. Its effect on the slabs is untested.", "warnings": ["Under this face, ScAlN₂'s ordered cell has planes with unlike shares of Sc and Al, where a random alloy's are alike. So its bare levels and the values belong to this ordering and ending, and needn't be the alloy's.", "ScAlN₂ is a small ordered cell, which stands for a crystal whose mixed atoms are usually disordered. Its gap and band edges may differ from a random one's by a few tenths of an eV.", "Nothing tests how far the two crystals would react in time, or whether this interface could be grown. Other faces, endings or oxygen contents can give very different values."], "substrate": {"formula": "ScAlN2", "space_group": "Pmc2_1", "lattice_lengths_A": [3.322, 5.916, 4.934], "face": "(010)", "cells_in_the_ending": 1, "outer_planes_before_relaxing": "ScN, AlN at 1.0 Å, AlN at 2.8 Å", "on_the_relaxed_bare_face": "each element's outermost atom lies at a depth of 0.0 Å for Sc, 0.0 Å for N and 0.9 Å for Al", "hse06_gap_eV": 4.21, "r2scan_rvv10_gap_without_spin_orbit_coupling_eV": 3.37, "spin_orbit_coupling_included": false, "bare_ionisation_energy_eV": 4.51, "bare_electron_affinity_eV": 0.3}, "film": {"formula": "CdS", "space_group": "F-43m", "lattice_lengths_A": [5.862, 5.862, 5.862], "face": "(110)", "cells_in_the_ending": 1, "outer_planes_before_relaxing": "CdS, CdS at 2.1 Å", "on_the_relaxed_bare_face": "each element's outermost atom lies at a depth of 0.0 Å for S and 0.6 Å for Cd", "note": "The lattice lengths are the unstrained crystal's, and the bare levels the strained film's.", "hse06_gap_eV": 2.11, "r2scan_rvv10_gap_without_spin_orbit_coupling_eV": 1.5, "spin_orbit_coupling_included": true, "bare_ionisation_energy_eV": 6.69, "bare_electron_affinity_eV": 4.58}, "fit": "2 cells of CdS(110) on 3 of ScAlN₂(010), with [001] along [10-1], in 49.2 Å² and 140 atoms; the film is strained by +3.1% and −1.8% in the plane and −0.7% along its normal", "values": {"valence_offset_eV": -0.31, "conduction_offset_eV": -2.41, "work_of_separation_J_per_m2": 1.46, "shortest_distance_across_A": 2.16, "interface_dipole_eV": 1.87, "alignment": "staggered (type II), with the lower conduction edge in CdS and the higher valence edge in ScAlN₂"}, "standard_errors": {}, "definitions": {"valence_offset_eV": "The film's valence edge less the substrate's.", "conduction_offset_eV": "The film's conduction edge less the substrate's.", "work_of_separation_J_per_m2": "The energy to part the interface into two relaxed slabs, with the film still strained.", "shortest_distance_across_A": "The shortest distance between an atom of the substrate and one of the film.", "interface_dipole_eV": "How far joining raises the film's levels against the substrate's, from where a common vacuum level puts them."}, "search": ["the learned potential PET-MAD, with D3's dispersion, relaxed 32 placings, and has a work of separation of 1.49 J/m² for this one", "ScAlN₂ ends, before relaxing and in one cell of its face, in ScN, AlN at 1.0 Å, AlN at 2.8 Å", "CdS ends, before relaxing and in one cell of its face, in CdS, CdS at 2.1 Å", "ScAlN₂'s indices are on its ordered cell's axes, and its (010) is the (10-10) face of its parent wurtzite"], "other_endings": [], "bonding": "shortest distance across 2.16 Å (Cd–N, the film's atom first); contacts within 1.17 times their covalent radii and 0.7 Å of both atoms' shortest: Cd–N 4.1 per nm² at 2.16–2.21 Å, S–Sc 8.1 per nm² at 2.67–2.94 Å", "structure": {"cell_A": [[3.322, 4.934, 0.0], [-6.643, 4.934, 0.0], [0.0, 0.0, 57.6]], "symbols": "Sc N Al N N Al N Sc Sc N Al N N Al N Sc Sc N Al N N Al N Sc Sc N Al N N Al N Sc Sc N Al N N Al N Sc Sc N Al N N Al N Sc Sc N Al N N Al N Sc Sc N Al N N Al N Sc Sc N Al N N Al N Sc Sc N Al N N Al N Sc Sc N Al N N Al N Sc Sc N Al N N Al N Sc Cd S Cd S Cd S Cd S Cd S Cd S Cd S Cd S Cd S Cd S Cd S Cd S Cd S Cd S Cd S Cd S Cd S Cd S Cd S Cd S Cd S Cd S", "substrate_atoms": 96, "positions_from_the_learned_potential_A": [[-3.33, 4.9, 6.8], [-3.33, 7.8, 6.82], [-1.67, 7.37, 7.66], [-1.67, 5.45, 7.8], [-1.67, 7.9, 9.47], [-4.99, 4.84, 9.59], [-3.33, 5.24, 10.5], [-3.33, 7.41, 10.55], [-3.32, 4.94, 12.62], [-3.32, 7.71, 12.66], [-1.66, 7.31, 13.59], [-1.66, 5.43, 13.71], [-1.66, 7.9, 15.36], [-4.98, 4.84, 15.48], [-3.32, 5.24, 16.41], [-3.32, 7.4, 16.46], [-3.32, 4.94, 18.53], [-3.32, 7.71, 18.58], [-1.66, 7.31, 19.51], [-1.66, 5.43, 19.63], [-1.66, 7.9, 21.28], [-4.98, 4.84, 21.4], [-3.32, 5.24, 22.32], [-3.32, 7.4, 22.37], [-3.3, 4.95, 24.44], [-3.32, 7.7, 24.5], [-1.64, 7.33, 25.43], [-1.63, 5.45, 25.53], [-1.62, 7.91, 27.22], [-4.96, 4.87, 27.29], [-3.28, 5.38, 28.12], [-3.41, 7.62, 28.23], [-3.33, 9.84, 6.8], [-0.01, 2.86, 6.82], [-4.99, 7.37, 7.66], [-4.99, 5.45, 7.8], [1.66, 2.97, 9.47], [1.66, 4.84, 9.59], [-0.0, 0.31, 10.5], [-0.0, 2.47, 10.55], [-0.0, 0.0, 12.62], [-0.0, 2.77, 12.66], [-4.98, 7.31, 13.59], [-4.98, 5.43, 13.71], [1.66, 2.96, 15.36], [1.66, 4.84, 15.48], [-0.0, 0.31, 16.41], [-0.0, 2.47, 16.46], [-0.0, 0.0, 18.53], [-0.0, 2.77, 18.58], [-4.98, 7.31, 19.51], [-4.98, 5.43, 19.63], [1.66, 2.96, 21.28], [1.66, 4.84, 21.4], [-0.0, 0.31, 22.32], [-0.0, 2.47, 22.37], [3.32, 4.93, 24.43], [-0.0, 2.76, 24.47], [-5.01, 7.29, 25.39], [-4.98, 5.42, 25.5], [1.54, 2.92, 27.17], [1.6, 4.82, 27.25], [-0.05, 0.14, 28.12], [-0.02, 2.19, 28.35], [-0.01, 4.9, 6.8], [-3.33, 2.86, 6.82], [-1.67, 2.43, 7.66], [1.65, 5.45, 7.8], [-1.67, 2.97, 9.47], [-1.67, 4.84, 9.59], [-0.0, 5.24, 10.5], [-3.33, 2.47, 10.55], [-0.0, 4.94, 12.62], [-3.32, 2.77, 12.66], [-1.66, 2.38, 13.59], [1.66, 5.43, 13.71], [-1.66, 2.96, 15.36], [-1.66, 4.84, 15.48], [-0.0, 5.24, 16.41], [-3.32, 2.47, 16.46], [-0.0, 4.94, 18.53], [-3.32, 2.77, 18.58], [-1.66, 2.38, 19.51], [1.66, 5.43, 19.63], [-1.66, 2.96, 21.28], [-1.66, 4.84, 21.4], [-0.0, 5.24, 22.32], [-3.32, 2.47, 22.37], [-0.0, 4.93, 24.42], [-3.31, 2.79, 24.49], [-1.65, 2.39, 25.41], [1.64, 5.44, 25.5], [-1.6, 3.0, 27.19], [-1.61, 4.91, 27.31], [0.05, 5.42, 28.22], [-3.23, 2.63, 28.29], [-2.9, 5.88, 50.15], [-1.93, 3.72, 50.8], [-2.71, 2.55, 48.73], [-1.92, 7.52, 48.57], [-2.71, 6.23, 46.51], [-1.92, 3.81, 46.6], [-2.69, 2.58, 44.52], [-1.9, 7.55, 44.52], [-2.69, 6.28, 42.46], [-1.9, 3.84, 42.46], [-2.69, 2.58, 40.4], [-1.9, 7.55, 40.4], [-2.69, 6.28, 38.34], [-1.9, 3.84, 38.34], [-2.69, 2.58, 36.29], [-1.9, 7.55, 36.29], [-2.72, 6.46, 34.15], [-1.88, 4.02, 34.37], [-2.82, 2.54, 32.63], [-1.93, 7.53, 31.93], [-2.99, 5.51, 30.33], [-1.79, 3.28, 30.44], [0.42, 3.41, 50.15], [-5.26, 6.19, 50.8], [-6.03, 5.01, 48.73], [1.41, 5.06, 48.57], [0.62, 3.76, 46.51], [-5.24, 6.27, 46.6], [-6.01, 5.04, 44.52], [1.42, 5.08, 44.52], [0.63, 3.81, 42.46], [-5.22, 6.31, 42.46], [-6.01, 5.04, 40.4], [1.42, 5.08, 40.4], [0.63, 3.81, 38.34], [-5.22, 6.31, 38.34], [-6.01, 5.04, 36.29], [1.42, 5.08, 36.29], [0.63, 3.66, 34.31], [-5.23, 6.22, 34.17], [-6.03, 5.16, 31.93], [1.46, 5.16, 32.42], [0.47, 4.73, 30.23], [-5.07, 7.07, 30.46]], "relaxed_positions_A": [[-3.33, 4.9, 6.8], [-3.33, 7.8, 6.82], [-1.67, 7.37, 7.66], [-1.67, 5.45, 7.8], [-1.67, 7.9, 9.47], [-4.99, 4.84, 9.59], [-3.33, 5.24, 10.5], [-3.33, 7.41, 10.55], [-3.32, 4.94, 12.62], [-3.32, 7.71, 12.66], [-1.66, 7.31, 13.59], [-1.66, 5.43, 13.71], [-1.66, 7.9, 15.36], [-4.98, 4.84, 15.48], [-3.32, 5.24, 16.41], [-3.32, 7.4, 16.46], [-3.32, 4.94, 18.53], [-3.32, 7.71, 18.58], [-1.66, 7.31, 19.51], [-1.66, 5.43, 19.63], [-1.66, 7.9, 21.28], [-4.98, 4.84, 21.4], [-3.32, 5.24, 22.32], [-3.32, 7.4, 22.37], [-3.3, 4.95, 24.44], [-3.32, 7.7, 24.51], [-1.64, 7.32, 25.44], [-1.63, 5.45, 25.53], [-1.61, 7.91, 27.23], [-4.96, 4.86, 27.29], [-3.28, 5.37, 28.12], [-3.41, 7.61, 28.23], [-3.33, 9.84, 6.8], [-0.01, 2.86, 6.82], [-4.99, 7.37, 7.66], [-4.99, 5.45, 7.8], [1.66, 2.97, 9.47], [1.66, 4.84, 9.59], [-0.0, 0.31, 10.5], [-0.0, 2.47, 10.55], [0.0, 0.0, 12.62], [0.0, 2.77, 12.66], [-4.98, 7.31, 13.59], [-4.98, 5.43, 13.71], [1.66, 2.96, 15.36], [1.66, 4.84, 15.48], [0.0, 0.31, 16.41], [0.0, 2.47, 16.46], [0.0, 0.0, 18.53], [0.0, 2.77, 18.58], [-4.98, 7.31, 19.51], [-4.98, 5.43, 19.63], [1.66, 2.96, 21.28], [1.66, 4.84, 21.4], [0.0, 0.31, 22.32], [0.0, 2.47, 22.37], [3.32, 4.93, 24.44], [-0.0, 2.77, 24.47], [-5.0, 7.29, 25.39], [-4.98, 5.41, 25.5], [1.54, 2.91, 27.18], [1.6, 4.82, 27.25], [-0.05, 0.15, 28.12], [-0.03, 2.19, 28.35], [-0.01, 4.9, 6.8], [-3.33, 2.86, 6.82], [-1.67, 2.43, 7.66], [1.65, 5.45, 7.8], [-1.67, 2.97, 9.47], [-1.67, 4.84, 9.59], [-0.0, 5.24, 10.5], [-3.33, 2.47, 10.55], [0.0, 4.94, 12.62], [-3.32, 2.77, 12.66], [-1.66, 2.38, 13.59], [1.66, 5.43, 13.71], [-1.66, 2.96, 15.36], [-1.66, 4.84, 15.48], [0.0, 5.24, 16.41], [-3.32, 2.47, 16.46], [0.0, 4.94, 18.53], [-3.32, 2.77, 18.58], [-1.66, 2.38, 19.51], [1.66, 5.43, 19.63], [-1.66, 2.96, 21.28], [-1.66, 4.84, 21.4], [0.0, 5.24, 22.32], [-3.32, 2.47, 22.37], [-0.0, 4.93, 24.42], [-3.31, 2.8, 24.49], [-1.65, 2.38, 25.42], [1.65, 5.43, 25.5], [-1.61, 2.98, 27.2], [-1.61, 4.9, 27.32], [0.05, 5.4, 28.22], [-3.24, 2.6, 28.3], [-2.91, 5.88, 50.16], [-1.95, 3.73, 50.8], [-2.72, 2.55, 48.73], [-1.93, 7.53, 48.57], [-2.72, 6.23, 46.51], [-1.93, 3.81, 46.6], [-2.7, 2.58, 44.52], [-1.91, 7.55, 44.52], [-2.7, 6.28, 42.46], [-1.91, 3.85, 42.46], [-2.7, 2.58, 40.4], [-1.91, 7.55, 40.4], [-2.7, 6.28, 38.34], [-1.91, 3.85, 38.34], [-2.7, 2.58, 36.29], [-1.91, 7.55, 36.29], [-2.72, 6.47, 34.12], [-1.89, 4.03, 34.38], [-2.82, 2.55, 32.63], [-1.92, 7.54, 31.91], [-3.01, 5.48, 30.32], [-1.78, 3.27, 30.44], [0.41, 3.42, 50.16], [-5.27, 6.19, 50.8], [-6.04, 5.02, 48.73], [1.4, 5.06, 48.57], [0.6, 3.77, 46.51], [-5.26, 6.28, 46.6], [-6.02, 5.05, 44.52], [1.41, 5.08, 44.52], [0.62, 3.81, 42.46], [-5.24, 6.32, 42.46], [-6.02, 5.05, 40.4], [1.41, 5.08, 40.4], [0.62, 3.81, 38.34], [-5.24, 6.32, 38.34], [-6.02, 5.05, 36.29], [1.41, 5.08, 36.29], [0.62, 3.66, 34.29], [-5.23, 6.22, 34.18], [-6.03, 5.16, 31.92], [1.45, 5.17, 32.44], [0.46, 4.73, 30.23], [-5.06, 7.08, 30.48]], "largest_force_eV_per_A": 0.033}, "run_times": ["structure search with the learned potential PET-MAD and D3 (140 atoms): 306 s on 16 vCPUs (AMD EPYC).", "r²SCAN+rVV10 potentials and edges of a bulk crystal in our DFT code, 2 runs (2 to 8 atoms): 4 to 13 s each on 16 vCPUs (AMD EPYC, Intel Xeon).", "HSE06 band edges of a bulk crystal in our DFT code, 2 runs (2 to 8 atoms): 5 to 7 s each on 16 vCPUs (AMD EPYC, Intel Xeon).", "r²SCAN+rVV10 relaxation of a slab in our DFT code, 3 runs (44 to 140 atoms): 52 to 299 s each on 16 vCPUs (AMD EPYC).", "r²SCAN+rVV10 single point of a slab in our DFT code, 3 runs (44 to 140 atoms): 49 to 888 s each on 16 vCPUs (Intel Xeon)."]}